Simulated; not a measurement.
{"series": "Adsorption of NHx on bare Cu₂O(111)", "what_changes": "the number of H", "about": "These values are gathered from the members' own records, and the series may have further members that aren't given here. A pair of members is compared in the methods that have both. The methods disagree on it if two put it in opposite orders, each by more than any stated margin, and it's otherwise too close to tell if one is within that margin. Signs are counted likewise. A percentage is null where the mean size is within the margin. Agreement between methods doesn't show that they're right.", "quantities": [{"quantity": "adsorption energy, in eV", "methods_and_checks": ["Plane-wave PAW DFT, with one adsorbate in a periodic slab's cell. A learned potential proposed the poses, r²SCAN+rVV10 relaxed the best, and the other functionals took its lowest structure, which they relaxed again on metals and left as it was elsewhere, so another form may be lower in them. Each value is for the lowest structure found in which the adsorbate stays whole, counted from the clean slab and the free adsorbate, and is negative for binding. A member that reacted in every start, or in effect in its lowest structure, is missing. Reactions weren't searched for and no barrier was calculated, so a member with no remark on a lower product may be only metastable too. Members can also differ in their cell, as each one's coverage shows, and unlike surfaces in their slab's thickness and in how fully they're ended."], "members": [{"member": "N", "note": "0.8 per nm²; N bonded to the surface's Cu at 1.77 Å; counted from a metastable form of the clean slab; its class is unchecked against measurements; its own record has a doubt", "r²SCAN+rVV10": -2.62, "rev-vdW-DF2": -2.82, "RPBE-D3": -2.59, "HSE06-D3": -1.75, "ωB97M-V": -1.31}, {"member": "NH2", "note": "0.8 per nm²; N bonded to the surface's Cu at 1.85 Å; counted from a metastable form of the clean slab; its class is unchecked against measurements; its own record has a doubt", "r²SCAN+rVV10": -2.85, "rev-vdW-DF2": -2.78, "RPBE-D3": -2.7, "HSE06-D3": -2.78, "ωB97M-V": -2.8}, {"member": "NH3", "note": "0.8 per nm²; N bonded to the surface's Cu at 1.91 Å; counted from another form of the clean slab, 0.11 eV below its first in r²SCAN+rVV10", "r²SCAN+rVV10": -1.61, "rev-vdW-DF2": -1.51, "RPBE-D3": -1.57, "HSE06-D3": -1.69, "ωB97M-V": -1.79}], "agreement": {"margin": 0.05, "all methods": {"on_each_member's_sign": {"agree": 3, "disagree": 0}, "on_each_pair's_order": {"agree": 1, "disagree": 1, "too_close_to_tell": 1}}, "rev-vdW-DF2 against r²SCAN+rVV10": {"on_each_member's_sign": {"agree": 3, "disagree": 0}, "on_each_pair's_order": {"agree": 2, "disagree": 0, "too_close_to_tell": 1}, "mean_difference": -0.01, "mean_absolute_difference_as_percent_of_the_mean_size": 5.2, "mean_absolute_difference_in_changes_between_members_as_percent_of_their_mean_size": 24.2}, "RPBE-D3 against r²SCAN+rVV10": {"on_each_member's_sign": {"agree": 3, "disagree": 0}, "on_each_pair's_order": {"agree": 3, "disagree": 0}, "mean_difference": 0.0733, "mean_absolute_difference_as_percent_of_the_mean_size": 3.1, "mean_absolute_difference_in_changes_between_members_as_percent_of_their_mean_size": 9.7}, "HSE06-D3 against r²SCAN+rVV10": {"on_each_member's_sign": {"agree": 3, "disagree": 0}, "on_each_pair's_order": {"agree": 3, "disagree": 0}, "mean_difference": 0.287, "mean_absolute_difference_as_percent_of_the_mean_size": 14.4, "mean_absolute_difference_in_changes_between_members_as_percent_of_their_mean_size": 76.6}, "ωB97M-V against r²SCAN+rVV10": {"on_each_member's_sign": {"agree": 3, "disagree": 0}, "on_each_pair's_order": {"agree": 2, "disagree": 1}, "mean_difference": 0.393, "mean_absolute_difference_as_percent_of_the_mean_size": 21.8, "mean_absolute_difference_in_changes_between_members_as_percent_of_their_mean_size": 120.2}}}]}